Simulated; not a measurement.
{"property": "local vibrational modes of a defect", "host": "silicon", "formula": "Si", "defect": "Pt on a site of Si paired with an interstitial H", "symbol": "Pt_Si–H_i", "charge": "-1", "space_group_of_the_host": "Fd-3m", "series": ["Local modes of an interstitial H paired with another defect, in silicon", "Local modes of Pt_Si–H_i in silicon, by charge", "Local modes of Pt_Si–H_i(-1) across hosts"], "method": "Every value is calculated by DFT, and not measured, in the plane-wave PAW program VASP 6.6.1, and is in the meta-GGA r²SCAN unless it's under another method's name. The cell has 216 sites, on the lattice of r²SCAN in our DFT code, with one mean-value k-point, a cutoff of 500 eV and the PAW files H_GW, Pt_sv_GW and Si. Its charge has a uniform background, and its forces no correction for that. Each run began with a rough one in PBEsol, from neutral atoms, whose mismatch in charge can set off a BRMIX warning there. The form and spin that it starts from were the lowest at this charge in HSE06, in a search of many sites, shapes and spins in our DFT code, on an earlier build, in which this charge is stable for some Fermi levels. That leaves out states whose carrier spreads into the host's bands. Such a search misses a lower form in about 4% of cases. r²SCAN relaxed that start, and moved the light atom (H#1) by ±0.02 Å along three axes. The other force constants began as the perfect supercell's in r²SCAN, with guessed springs for new bonds. Those that a local mode needs were then calculated, by further moves along it, until at least 95% of it lay along calculated moves. That analysis is by our own code. To compare methods, r²SCAN, the screened hybrid HSE06 and the GGAs PBEsol and RPBE were each set to relax the defect in a cell of 64 sites with one k-point, and to move it there along the highest of those modes, up to three (only the highest of a degenerate set), allowing for a small change in their shape. All keep that one lattice. Each method's own would change its values. A stretch's anharmonic levels solve Schrödinger's equation on r²SCAN's curve along that mode alone. That leaves out its coupling to bends, rotation and the neighbours' own motion, which matters most for H between two atoms or in a strong hydrogen bond. There is no dispersion term, spin–orbit coupling, temperature or zero-point expansion of the lattice.", "lab_check": "For modes of H, r²SCAN passed a check against 43 measured lines, mostly stretches, in Si, Ge, III–V and II–VI compounds and oxides. Taking the anharmonic fundamental where one is given, it was 3.3% off on average and 12% at worst, and its changes between defects in one host were 15% off, with the right sign in all 61 that were over 3%. Ten of those stretches have only a harmonic value, which was 5% too high on average. With the same anharmonic shifts, HSE06 was about 4% off (mostly too high), PBEsol 6% (mostly too low) and RPBE 3%. Over both H and heavier atoms, 45 isotope shifts were 4.6% off. Most of the measured lines were read in abstracts, reviews and tables, and no mode in a gap of the host's bands was among them.", "known_error": "In four defects in silicon, a 2×2×2 k-mesh changed the local modes in this cell by at most 1.3%. But it changed the two of H beside Pt by 6% and 25%, and H beside Ag didn't converge on it, so a defect with a deep level and a soft bond can be much further off. Harder PAW files at 950 eV changed 115 defects' modes by 0.5% on average and 7% at most. Moving every atom changed three defects' by at most 0.2%. A mode near a band's edge can count as local in one cell and not in another, and one can be missed if it's weakly localised, above all in a gap, or if it lies mostly on a displaced neighbour. Under 1,000 cm⁻¹ HSE06's values, which come from its forces, are now and then rough. ", "definitions": "A local mode here lies outside the perfect crystal's phonon bands (over 1% above their top, or in a gap and 2.5% clear of them), and has at least 30% of its kinetic energy on the light atoms and their neighbours. The defect's other atoms may have modes of their own, which are given apart, and only where they were calculated and lie over 2% above the bands. The point group is that of the atoms within about 3 Å of the defect, to 0.05 Å. Modes that it makes degenerate are given as one, at their mean, since the cell's shape and its k-points can split them, and can lower the point group too. Wavenumbers are harmonic unless they're called anharmonic, and are for each element's commonest isotope. Whether a mode shows in infrared absorption or Raman scattering isn't calculated. A light atom's force constants and own wavenumbers are with every other atom held, along its three principal axes, and aren't lines of a spectrum. Its quartiles are those of the wavenumbers among which its kinetic energy along that axis is shared once all atoms move. Inside the host's bands these are rough, since they rest mostly on the perfect crystal's force constants, and are no sharp lines. A small v is a vacancy.", "notes": ["In the search another spin lay within about 0.1 eV, so its spin is undecided."], "structure_in_r²SCAN": {"shape": "One Pt lies on a 4-fold site of Si, with 1 H at 1.61 Å and 4 Si at 2.34 to 2.38 Å. One H lies between the sites, with 1 Pt at 1.61 Å and 6 Si at 2.34 to 2.77 Å. Those two atoms are 1.61 Å apart.", "point_group": "C1, but within 0.15 Å of Cs", "atoms_Å": {"H#1": "0.000 0.000 0.000", "Pt#2": "-0.996 -0.963 -0.822", "Si#3": "-2.421 -2.358 -2.114"}, "largest_force_left_eV/Å": 0.005}, "electrons_in_r²SCAN": {"net_spin_μB": 0, "least_gap_within_one_spin_at_the_k_point_eV": 0.52, "energies_of_other_net_spins_above_it_unrelaxed_with_64_sites_and_one_k_point_eV": {"2 μB": 0.55}}, "top_of_the_host's_phonon_bands_in_r²SCAN": "519 cm⁻¹, from the force constants of a perfect cell of 216 sites.", "local_modes": [{"r²SCAN_wavenumber_cm⁻¹": 2011, "degeneracy": 1, "lies": "287% above the host's phonon bands", "motion": "It mainly stretches Pt#2–H#1.", "shares_of_its_kinetic_energy": {"H#1": 1.0}, "moves_for_a_longest_of_1": {"H#1": "0.62 0.60 0.51"}, "changes_of_bonds_with_those_moves": {"H#1–Pt#2": 1.0}, "direction_of_H#1's_move": "5° from a ⟨111⟩ direction", "isotopes_in_r²SCAN": [{"change": "D in place of H at H#1", "wavenumber_cm⁻¹": 1425, "shift_cm⁻¹": -585.2, "ratio_of_H's_to_D's": 1.411}], "anharmonic_in_r²SCAN": {"fundamental_cm⁻¹": 1901, "change_from_the_harmonic_%": -5.5, "first_overtone_cm⁻¹": 3692, "fundamental_with_D_cm⁻¹": 1370, "ratio_of_H's_to_D's": 1.387, "change_in_Pt#2–H#1_in_Å_and_energy_in_eV": ["-0.329 1.463", "-0.165 0.270", "0.000 0.000", "0.165 0.151", "0.329 0.462", "0.494 0.801", "0.658 1.107"]}, "by_method_with_64_sites_and_one_k_point_cm⁻¹": {"r²SCAN": 2002, "HSE06": 2011, "PBEsol": 1870, "RPBE": 1874}, "methods'_range_as_%_of_their_mean": 7.3}, {"r²SCAN_wavenumber_cm⁻¹": 617, "degeneracy": 1, "lies": "19% above the host's phonon bands", "motion": "H#1 moves across its bond to Pt#2: a bend, or wag.", "shares_of_its_kinetic_energy": {"H#1": 0.96}, "moves_for_a_longest_of_1": {"H#1": "0.27 0.45 -0.85"}, "direction_of_H#1's_move": "23° from a ⟨110⟩ direction", "isotopes_in_r²SCAN": [{"change": "D in place of H at H#1", "no_value": "It then mixes with other modes, or no longer counts as local."}], "by_method_with_64_sites_and_one_k_point_cm⁻¹": {"r²SCAN": 637, "HSE06": 641, "PBEsol": 611, "RPBE": 601}, "methods'_range_as_%_of_their_mean": 6.5}, {"r²SCAN_wavenumber_cm⁻¹": 578, "degeneracy": 1, "lies": "11% above the host's phonon bands", "motion": "H#1 moves across its bond to Pt#2: a bend, or wag.", "shares_of_its_kinetic_energy": {"H#1": 0.86, "Si#3": 0.06}, "moves_for_a_longest_of_1": {"H#1": "0.74 -0.66 -0.12", "Si#3": "0.04 -0.04 0.00"}, "direction_of_H#1's_move": "8° from a ⟨110⟩ direction", "isotopes_in_r²SCAN": [{"change": "D in place of H at H#1", "no_value": "It then mixes with other modes, or no longer counts as local."}, {"change": "³⁰Si in place of ²⁸Si at Si#3", "wavenumber_cm⁻¹": 577, "shift_cm⁻¹": -1.2}], "by_method_with_64_sites_and_one_k_point_cm⁻¹": {"r²SCAN": 609, "HSE06": 603, "PBEsol": 582, "RPBE": 582}, "methods'_range_as_%_of_their_mean": 4.6}], "light_atoms_in_r²SCAN": [{"atom": "H#1", "neighbours_Å": {"Pt#2": 1.611}, "principal_axes": [{"axis": "-0.62 -0.60 -0.51", "force_constant_eV/Å²": 14.9, "own_wavenumber_cm⁻¹": 2006, "quartiles_cm⁻¹": [2010, 2010, 2010]}, {"axis": "-0.28 -0.44 0.85", "force_constant_eV/Å²": 1.38, "own_wavenumber_cm⁻¹": 610, "quartiles_cm⁻¹": [620, 620, 620]}, {"axis": "-0.73 0.67 0.10", "force_constant_eV/Å²": 1.14, "own_wavenumber_cm⁻¹": 555, "quartiles_cm⁻¹": [580, 580, 580]}], "harmonic_zero_point_energy_saved_by_D_meV": 57}], "bonds_by_method_with_64_sites_and_one_k_point_Å": {"H#1–Pt#2": {"r²SCAN": 1.612, "HSE06": 1.611, "PBEsol": 1.636, "RPBE": 1.634}}, "host_crystal": {"primitive_cell_Å": ["0.0000 2.7221 -2.7221", "-2.7221 -2.7221 0.0000", "0.0000 2.7221 2.7221"], "supercell_matrices": {"216 sites": [[-3, -6, -3], [-3, 0, 3], [-3, 0, -3]], "64 sites": [[-2, -4, -2], [-2, 0, 2], [-2, 0, -2]]}}, "run_times": ["r²SCAN relaxation, force constants and local modes, in VASP, in the main cell (217 atoms): 3,637 s on 32 vCPUs (AMD EPYC).", "r²SCAN relaxation and displacements, in VASP, in the small cell (65 atoms): 394 s on 16 vCPUs (AMD EPYC).", "HSE06 relaxation and displacements, in VASP, in the small cell (65 atoms): 812 s on 16 vCPUs (AMD EPYC).", "PBEsol relaxation and displacements, in VASP, in the small cell (65 atoms): 202 s on 16 vCPUs (AMD EPYC).", "RPBE relaxation and displacements, in VASP, in the small cell (65 atoms): 109 s on 16 vCPUs (Intel Xeon).", "r²SCAN single point at another spin, in VASP, in the small cell (65 atoms): 139 s on 16 vCPUs (Intel Xeon)."]}